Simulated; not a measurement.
{"material": "amorphous As₃₈Si₁₄Se₃₇Te₁₁", "family": "chalcogenide glasses", "design": {"Ge": 0, "As": 38, "Sb": 0, "Si": 14, "Ga": 0, "chalcogens": {"Se": 77, "Te": 23}}, "nominal_atomic_percent": {"As": 38, "Si": 14, "Se": 36.96, "Te": 11.04}, "method": "One small cell of this glass, which a learned potential quenched from the melt. r²SCAN-D3 in the DFT code relaxed the atoms without spin, in a cell whose volume the potential had set, and HSE06 was run on the result. A gap lies between a cell's highest filled and lowest empty levels at Γ. The gap without tail states leaves about four orbitals per hundred atoms out of each band. The formation energy is from the elements' crystals, with no correction. The quench is many orders of magnitude faster than any real melt's, and the glass has no hydrogen or pores, so a deposited film may be denser or lighter. This composition may crystallise or unmix when it is really melted. In tests r²SCAN-D3 lowered the potential's resting cells by 20 to 75 meV/atom, so the potential's structures are approximate.", "check_against_measurements": "None of these values has been checked against measurements.", "atoms_in_the_cell": {"As": 30, "Se": 29, "Si": 11, "Te": 9}, "shows_crystalline_order": false, "formation_energy_ev_per_atom": -0.112, "r2scan_gap_ev": 1.101, "r2scan_gap_without_tail_states_ev": 1.752, "hse06_gap_ev": 1.486, "hse06_gap_without_tail_states_ev": 2.224, "relaxation": {"converged": true, "steps": 23, "energy_change_ev": -1.999, "largest_force_left_ev_per_angstrom": 0.042}, "structure_from_the_learned_potential": {"cubic_cell_side_angstrom": 13.554, "positions_angstrom": {"As": [[7.782, 0.309, 12.292], [1.735, 11.633, 2.887], [10.216, 9.036, 3.987], [12.241, 10.494, 4.049], [12.646, 11.101, 6.485], [4.676, 3.208, 13.478], [12.264, 2.283, 2.701], [7.472, 3.208, 2.496], [10.094, 5.14, 3.904], [10.618, 2.771, 4.469], [11.65, 9.166, 7.684], [5.255, 8.185, 7.809], [10.117, 10.761, 12.651], [8.253, 6.933, 6.498], [8.994, 1.377, 3.221], [1.531, 8.265, 11.676], [10.36, 5.714, 6.295], [3.641, 12.45, 1.524], [3.135, 8.782, 6.7], [2.452, 2.235, 1.002], [3.06, 10.891, 8.266], [1.237, 9.678, 9.581], [2.557, 12.281, 5.16], [11.027, 12.477, 3.265], [4.372, 5.365, 1.234], [12.341, 5.955, 3.039], [5.065, 10.033, 9.432], [6.123, 1.646, 1.151], [2.408, 0.155, 13.259], [3.985, 1.122, 2.572]], "Se": [[2.895, 3.207, 10.107], [13.306, 7.191, 4.886], [12.79, 2.529, 10.968], [13.348, 3.989, 7.842], [10.921, 12.67, 7.133], [8.164, 0.525, 9.903], [4.453, 13.329, 10.685], [7.971, 0.363, 5.171], [4.485, 4.373, 3.424], [0.058, 13.285, 0.15], [9.033, 3.567, 0.645], [0.247, 8.122, 8.047], [4.842, 11.623, 4.733], [8.69, 10.292, 5.383], [12.822, 0.34, 4.007], [11.913, 6.264, 10.516], [11.974, 10.0, 0.466], [6.273, 3.858, 11.608], [9.635, 3.892, 9.33], [5.202, 1.316, 7.657], [2.487, 9.328, 3.007], [1.418, 0.554, 8.389], [1.992, 10.176, 13.056], [8.603, 7.607, 8.825], [2.878, 6.326, 5.753], [8.692, 6.667, 12.078], [6.641, 11.378, 8.135], [6.571, 6.313, 1.077], [5.797, 8.016, 4.025]], "Si": [[11.311, 7.816, 5.75], [0.831, 2.568, 9.325], [6.143, 13.371, 9.129], [9.666, 12.372, 5.255], [7.586, 4.948, 13.085], [3.477, 1.203, 9.168], [4.949, 6.067, 4.916], [11.91, 4.168, 9.627], [13.512, 11.173, 12.809], [4.099, 9.462, 4.619], [9.677, 6.035, 10.112]], "Te": [[0.431, 3.99, 3.622], [12.88, 11.32, 10.36], [2.56, 1.318, 4.827], [4.128, 6.351, 9.303], [6.607, 4.886, 6.445], [10.261, 13.372, 13.017], [4.097, 7.703, 11.652], [8.235, 10.281, 0.849], [6.517, 11.524, 12.68]]}}, "structure_relaxed_by_dft": {"cubic_cell_side_angstrom": 13.554, "positions_angstrom": {"As": [[7.705, 13.5, 12.353], [1.894, 11.796, 2.947], [10.283, 9.307, 4.126], [12.26, 10.749, 4.25], [12.502, 11.343, 6.716], [4.692, 3.181, 13.142], [12.173, 2.402, 2.758], [7.342, 3.336, 2.504], [10.079, 5.392, 3.88], [10.508, 3.029, 4.471], [11.535, 9.313, 7.762], [5.161, 8.085, 7.73], [9.991, 10.449, 13.117], [8.191, 6.856, 6.578], [8.879, 1.557, 3.307], [1.364, 8.507, 11.554], [10.42, 5.851, 6.28], [3.628, 12.58, 1.363], [3.282, 9.181, 6.604], [2.219, 2.441, 0.912], [3.72, 11.103, 8.138], [1.119, 10.046, 9.631], [3.231, 12.356, 5.011], [10.992, 12.626, 3.378], [4.406, 5.379, 0.805], [12.447, 5.978, 3.115], [5.068, 9.644, 9.704], [6.039, 1.726, 1.125], [2.203, 0.31, 13.229], [3.863, 1.291, 2.221]], "Se": [[2.6, 3.135, 10.372], [13.344, 7.448, 4.828], [12.593, 2.344, 10.988], [13.2, 3.352, 7.705], [10.843, 13.029, 7.199], [8.235, 13.336, 9.986], [4.515, 13.222, 10.905], [7.869, 0.567, 5.281], [4.114, 4.548, 3.086], [13.487, 13.322, 0.326], [9.017, 3.517, 0.756], [0.215, 8.451, 8.062], [5.384, 11.504, 4.271], [8.705, 10.455, 5.559], [12.767, 0.533, 4.131], [11.874, 6.072, 9.751], [12.097, 9.916, 0.692], [6.55, 3.951, 11.471], [9.491, 3.539, 9.37], [5.296, 1.666, 8.179], [2.593, 9.481, 2.933], [1.597, 0.311, 8.637], [1.954, 10.381, 12.98], [8.168, 7.122, 8.997], [3.068, 5.892, 5.97], [9.444, 6.323, 12.227], [6.104, 11.591, 7.75], [6.578, 6.369, 0.798], [5.83, 7.879, 3.949]], "Si": [[11.341, 7.964, 5.79], [0.69, 2.264, 9.417], [6.11, 13.34, 9.229], [9.591, 12.59, 5.365], [7.779, 4.961, 13.0], [3.509, 1.221, 9.522], [4.977, 5.893, 4.765], [11.766, 3.815, 9.428], [13.401, 11.249, 12.938], [4.297, 9.515, 4.477], [9.632, 5.725, 10.03]], "Te": [[0.379, 3.953, 3.867], [12.543, 11.316, 10.552], [3.595, 1.338, 4.834], [3.625, 6.189, 8.596], [6.86, 4.683, 5.961], [10.175, 13.116, 13.073], [3.869, 7.787, 11.313], [8.216, 10.292, 1.475], [6.757, 11.004, 12.824]]}}, "run_times": ["a learned potential's quench at 0.5 K/ps in LAMMPS, 4 melts to a run, 4 runs (400 atoms): 4,785 to 5,767 s each on 4 vCPUs (AMD EPYC).", "a learned potential's quench of 6 small cells in LAMMPS (79 atoms): 261 s on 4 vCPUs (AMD EPYC).", "r²SCAN-D3 relaxation, 6 runs (78 to 80 atoms): 95 to 400 s each on 16 vCPUs (AMD EPYC, Intel Xeon).", "r²SCAN-D3 single point, 6 runs (78 to 80 atoms): 10 to 20 s each on 16 vCPUs (AMD EPYC, Intel Xeon).", "HSE06 single point, 6 runs (78 to 80 atoms): 26 to 78 s each on 16 vCPUs (AMD EPYC, Intel Xeon)."]}